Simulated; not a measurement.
{"formula": "HfNb3S6", "space_group": "P6_322", "property": "Bader charges", "method": {"name": "r²SCAN, with Bader's analysis of the density", "program": "our DFT code", "known_error": "In our tests on over 100 crystals, our DFT code's and VASP's mean charges of an element differed by 0.01 e in the median, and by about 0.3 e at most, in perchlorates, where our DFT code's match a calculation with all the electrons."}, "notes": ["A Bader charge is not an oxidation state: in a salt it's usually smaller, and in an alloy it also counts how the atoms share the space.", "Our own script averages the atoms' charges, and gives any maximum of the density on a bond between two like atoms of a non-metal or metalloid to those atoms.", "Electrons between the atoms, as in an electride, count as an atom's unless the density has a maximum there.", "The values leave out spin–orbit coupling.", "The remaining notes are on the crystal's structure and ground state.", "r²SCAN can give a metal moments that are too large, or that the real one lacks, and can choose the wrong order."], "values": {"mean_charges_e": {"Hf": 2.01, "Nb": 1.48, "S": -1.08}, "mean_basin_volumes_Å3": {"Hf": 13.3, "Nb": 13.5, "S": 22.4}}, "structure": {"cell": {"a": 5.801, "c": 12.9}, "sites": [["Hf", "2c", "1/3", "2/3", 0.25], ["Nb", "2a", 0, 0, 0], ["Nb", "4f", "1/3", "2/3", 0.5017], ["S", "12i", 0.0003, 0.3324, 0.877]], "relaxed_in": "r²SCAN", "starting_structure": "a guess, made by putting other elements into another crystal's structure, and relaxing or resizing it with learned potentials"}, "ground_state": {"method": "r²SCAN", "program": "our DFT code", "energy_above_hull_meV_per_atom": 23, "magnetic_order": "ferromagnetic"}, "run_times": {"this_property": ["Our DFT code, r²SCAN single point with Bader charges (20 atoms, 240 k-points, spin-polarised): 2.2 min on 16 vCPUs (AMD EPYC)."]}}